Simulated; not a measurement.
{"series": "Single impacts of F on bare Cu(111), along the normal, aimed at point 1 of an evenly scattered sequence", "what_changes": "the impact's energy", "about": "These values are gathered from the members' own records, and the series may have further members that aren't given here. A pair of members is compared in the methods that have both. The methods disagree on it if two put it in opposite orders, each by more than any stated margin, and it's otherwise too close to tell if one is within that margin. Signs are counted likewise. A percentage is null where the mean size is within the margin. Agreement between methods doesn't show that they're right.", "quantities": [{"quantity": "the share of its energy that the projectile takes away, in %", "methods_and_checks": ["Each value is from one trajectory of a neutral atom into a slab at rest, by Born–Oppenheimer dynamics in VASP in the functional that is named. It hasn't been checked against measurements. The periodic cells are small, which can change what leaves and the damage. Such cells were tested against much larger ones with Ar, on a learned potential. Where either cell lost an atom off its top, both lost as many in about 70%. The counts of broken bonds differed by 28% of their mean. Bonds are judged by distance."], "members": [{"member": "5 eV", "note": "In r²SCAN: The F stays, and once relaxed lies 1.5 Å above the host's top, bonded to 3 Cu (2.08 to 2.09 Å). Nothing leaves within 703 fs. Once relaxed, the slab's remaining atoms are within 0.1 Å of their places, and no bond between them is broken or new. Its own record lists a doubt.", "r²SCAN": 0.0}, {"member": "25 eV", "note": "In r²SCAN: The F is reflected, and keeps 7.26 eV (29.0% of its energy). Nothing else leaves within 524 fs. No bond is left broken or new.", "r²SCAN": 29.0, "PBEsol": 25.2, "RPBE": 28.0}]}, {"quantity": "the projectile's greatest depth beneath the host's highest atom, in Å", "methods_and_checks": ["Each value is from one trajectory of a neutral atom into a slab at rest, by Born–Oppenheimer dynamics in VASP in the functional that is named. It hasn't been checked against measurements."], "members": [{"member": "5 eV", "note": "Its own record lists a doubt.", "r²SCAN": -1.02}, {"member": "25 eV", "r²SCAN": -0.52, "PBEsol": -0.48, "RPBE": -0.52}]}, {"quantity": "the greatest kinetic energy of any of the slab's atoms, in eV", "methods_and_checks": ["Each value is from one trajectory of a neutral atom into a slab at rest, by Born–Oppenheimer dynamics in VASP in the functional that is named. It hasn't been checked against measurements."], "members": [{"member": "5 eV", "note": "Its own record lists a doubt.", "r²SCAN": 3.69}, {"member": "25 eV", "r²SCAN": 10.11, "PBEsol": 9.98, "RPBE": 10.07}]}, {"quantity": "the potential energy at the step with the greatest force on the projectile, in eV", "methods_and_checks": ["Single points in VASP on structures from one r²SCAN trajectory for each member, counted from the slab at rest and the projectile far away. All the methods share those structures, and what an impact leaves is partly chance, so their agreement doesn't make a jump between members a trend. No such energy has been checked against a measurement."], "members": [{"member": "5 eV", "note": "Its own record lists a doubt.", "r²SCAN": 1.62, "r²SCAN+rVV10": 1.53, "PBEsol": 1.17, "RPBE": 2.38}, {"member": "25 eV", "r²SCAN": 11.19, "r²SCAN+rVV10": 11.08, "PBEsol": 10.47, "RPBE": 12.06}], "agreement": {"margin": 0.2, "all methods": {"on_each_member's_sign": {"agree": 2, "disagree": 0}, "on_each_pair's_order": {"agree": 1, "disagree": 0}}, "r²SCAN+rVV10 against r²SCAN": {"on_each_member's_sign": {"agree": 2, "disagree": 0}, "on_each_pair's_order": {"agree": 1, "disagree": 0}, "mean_difference": -0.1, "mean_absolute_difference_as_percent_of_the_mean_size": 1.6, "mean_absolute_difference_in_changes_between_members_as_percent_of_their_mean_size": 0.2}, "PBEsol against r²SCAN": {"on_each_member's_sign": {"agree": 2, "disagree": 0}, "on_each_pair's_order": {"agree": 1, "disagree": 0}, "mean_difference": -0.585, "mean_absolute_difference_as_percent_of_the_mean_size": 9.1, "mean_absolute_difference_in_changes_between_members_as_percent_of_their_mean_size": 2.8}, "RPBE against r²SCAN": {"on_each_member's_sign": {"agree": 2, "disagree": 0}, "on_each_pair's_order": {"agree": 1, "disagree": 0}, "mean_difference": 0.815, "mean_absolute_difference_as_percent_of_the_mean_size": 12.7, "mean_absolute_difference_in_changes_between_members_as_percent_of_their_mean_size": 1.1}}}]}